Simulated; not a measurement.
{"formula": "HfNbSe4", "space_group": "C2/m", "property": "orbital make-up of the electronic states", "method": {"name": "r²SCAN+rVV10, with Löwdin's projections of the states", "program": "our DFT code", "known_error": "In our tests on 61 crystals, our DFT code and VASP agreed within 0.05 eV on a centre and 1 point on a share nine times in ten, but another choice of orbitals often changes a share by 10 to 60% of itself, and typically moves a centre by 0.1 eV, or by 0.3 for an early metal's d and 0.7 for a metal's p."}, "notes": ["Our DFT code projects the states on free atoms' orbitals, made orthogonal by Löwdin's method, and our own script averages over energy, so counts and shares are approximate.", "A shell's centre is the mean energy of the middle 80% of its filled states, over all its element's atoms, and its marks are the means around their 10% and 90% points. Its count includes its share of the bonds, so a formally empty shell has one too.", "Energies are from the Fermi level, and states are counted down to −17 eV. A shell may have gaps between its marks, so its centre is a mean and needn't be a level. Weight in a distant band can pull a mark far out, and the centre too.", "Densities of states are of both spins, and are converged to about 5%, except beside narrow peaks and in dips. Those at the Fermi level are averaged over about 0.1 eV, so beside a steep edge they take in its tail.", "The rest of the states lies in shells that aren't named, such as most elements' outer s, or in no orbital, as between the atoms. Most metals' empty p shells aren't projected on, so their neighbours' counts and shares take in part of that weight.", "These states are calculated without spin–orbit coupling, which would split Hf 5d and Se 4p."], "structure": {"cell": {"a": 13.91, "b": 3.607, "c": 6.282, "beta": 116.56}, "sites": [["Hf", "2a", 0, 0, 0], ["Nb", "2d", 0, 0.5, 0.5], ["Se", "4i", 0.1288, 0, 0.7907], ["Se", "4i", 0.3706, 0, 0.6994]], "relaxed_in": "r²SCAN+rVV10", "starting_structure": "a guess, made by putting other elements into a structure that a learned potential had relaxed, and scaling its cell"}, "values": {"filled_shells": {"Hf 5d": {"electrons_per_atom": 2.8, "centre_eV": null, "lower_mark_eV": null, "upper_mark_eV": -1.6}, "Nb 4d": {"electrons_per_atom": 4.0, "centre_eV": null, "lower_mark_eV": null, "upper_mark_eV": -0.5}, "Se 4p": {"electrons_per_atom": 4.4, "centre_eV": -3.36, "lower_mark_eV": -5.2, "upper_mark_eV": -1.6}}, "states_at_the_fermi_level_per_eV_per_atom": 0.39, "mean_states_per_eV_per_atom_in_ranges_from_the_fermi_level": {"−1.5 to 0 eV": 0.25, "−0.3 to 0 eV": 0.37, "0 to 0.3 eV": 0.51, "0 to 1.5 eV": 0.57}, "shares_at_the_fermi_level_percent": {"Nb 4d": 55, "Se 4p": 26, "Hf 5d": 15, "the rest": 5}, "states_at_the_fermi_level_per_eV_per_atom_of_its_element": {"Hf 5d": 0.34, "Nb 4d": 1.31, "Se 4p": 0.15}}, "ground_state": {"method": "r²SCAN+rVV10", "program": "our DFT code", "energy_above_hull_meV_per_atom": 63, "magnetic_order": "none"}, "notes_on_the_results": {"notes": ["Part of Hf 5d lies far down, among the s bands, which pull its lower mark down to −11.2 eV, and can pull its centre too, which comes out at −4.04 eV, so neither is given as a value.", "Part of Nb 4d lies far down, among the s bands, which pull its lower mark down to −8.5 eV, and can pull its centre too, which comes out at −3.44 eV, so neither is given as a value.", "Within 1.5 eV of the Fermi level the density of states, per eV and atom and averaged over about 0.1 eV, is highest (0.69) at +0.95 eV. Within 1.5 eV of the Fermi level it is lowest (0.091) at −0.60 eV."]}, "run_times": {"this_property": ["Our DFT code, r²SCAN+rVV10 single point with density of states (6 atoms, 700 k-points, 4,332-point k-mesh for the density of states): 51 s on 16 vCPUs (AMD EPYC)."]}}